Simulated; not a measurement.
{"reaction": "WCl6 + SiHCl3 → W(SiCl3)Cl5 + HCl", "what": "Silylation in the gas: the SiCl3 of SiHCl3 takes the place of Cl on W, and that leaves with its H.", "about": "One reaction of two uncharged molecules in the gas. The first is a precursor for atomic layer or chemical vapour deposition, a fragment of one or the product of its earlier exchanges, and the other a co-reactant, etchant, by-product or radical that it may meet. Such reactions run where doses overlap, and are only analogues of those on a surface. The reaction was listed by rule, so the same pair may react faster in another way, and its molecules may never have been made. Each is taken as a monomer, though some, such as BH3 and many of Al's, dimerise. Formulas show which atoms are joined, and no multiple bonds.", "method": {"program": "PySCF 2.15.1, in Gaussian basis sets with density fitting. Elements beyond Kr have scalar-relativistic core potentials, and lighter ones no relativity.", "search": "The learned potential OrbMol-v2 searched each molecule's shapes, conformers and spins. It sought the path from random guesses with the bonds half made, and by drawing the free molecules together, and followed each saddle down on both sides. Isomers of one complex are taken to interconvert freely.", "structures": "The lowest few forms of each molecule and the lowest path's saddles were relaxed in ωB97X-D3(BJ), in def2-TZVP with def2-SVP on C and H. So were that path's intermediates, and the reactants' complex and the deepest one where the potential binds them by over 34 kJ/mol, in one whole spin. That functional also gave the harmonic vibrations (by finite differences), the dipoles, the Mayer bond orders and the Hirshfeld charges, whose free atoms are spherical, spin-restricted Hartree–Fock ones."}, "no_result": "No minimum was found in which W(SiCl3)Cl5 stays as it's written. In ωB97X-D3(BJ) the lowest of its 2 starts relaxed to a form in which a new Cl–Si bond has formed. So no path was sought.", "run_times": ["search over shapes, conformers and spins, with the learned potential OrbMol-v2, 4 runs (2 to 10 atoms): 10 to 40 s each on 4 vCPUs (AMD EPYC).", "ωB97X-D3(BJ) relaxations and vibrations, and single points in four functionals, in PySCF, 2 runs (5 to 7 atoms): 83 to 543 s each on 8 vCPUs (AMD EPYC, Intel Xeon).", "ωB97X-D3(BJ) relaxations and vibrations, and single points in four functionals, in PySCF (10 atoms): 1,001 s on 16 vCPUs (AMD EPYC).", "ωB97X-D3(BJ) relaxations and vibrations, and single points in four functionals, in PySCF (2 atoms): 8 s on 4 vCPUs (AMD EPYC)."]}